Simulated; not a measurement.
{"formula": "Y2RhIrGe2", "space_group": "Pmc2_1", "property": "orbital make-up of the electronic states", "method": {"name": "r²SCAN, with Löwdin's projections of the states", "program": "our DFT code", "known_error": "In our tests on 61 crystals, our DFT code and VASP agreed within 0.05 eV on a centre and 1 point on a share nine times in ten, but another choice of orbitals often changes a share by 10 to 60% of itself, and typically moves a centre by 0.1 eV, or by 0.3 for an early metal's d and 0.7 for a metal's p."}, "notes": ["Our DFT code projects the states on free atoms' orbitals, made orthogonal by Löwdin's method, and our own script averages over energy, so counts and shares are approximate.", "A shell's centre is the mean energy of the middle 80% of its filled states, over all its element's atoms, and its marks are the means around their 10% and 90% points. Its count includes its share of the bonds, so a formally empty shell has one too.", "Energies are from the Fermi level, and states are counted down to −12 eV, or −17 for Y 4d, Ge 4s and Ge 4p. A shell may have gaps between its marks, so its centre is a mean and needn't be a level. Weight in a distant band can pull a mark far out, and the centre too.", "Densities of states are of both spins, and are converged to about 5%, except beside narrow peaks and in dips. Those at the Fermi level are averaged over about 0.1 eV, so beside a steep edge they take in its tail.", "The rest of the states lies in shells that aren't named, such as most elements' outer s, or in no orbital, as between the atoms. Most metals' empty p shells aren't projected on, so their neighbours' counts and shares take in part of that weight.", "The d shell of Y is wide enough to take in part of the neighbours' states, so its weight in the filled states and at the Fermi level can be too high.", "These states are calculated without spin–orbit coupling, which would split Ir 5d."], "values": {"filled_shells": {"Y 4d": {"electrons_per_atom": 2.1, "centre_eV": -2.6, "lower_mark_eV": -7.4, "upper_mark_eV": -0.5}, "Rh 4d": {"electrons_per_atom": 8.4, "centre_eV": -2.66, "lower_mark_eV": -4.4, "upper_mark_eV": -1.2}, "Ir 5d": {"electrons_per_atom": 8.0, "centre_eV": -2.92, "lower_mark_eV": -4.7, "upper_mark_eV": -1.3}, "Ge 4s": {"electrons_per_atom": 1.3, "centre_eV": -9.32, "lower_mark_eV": -10.1, "upper_mark_eV": -5.2}, "Ge 4p": {"electrons_per_atom": 2.9, "centre_eV": -3.36, "lower_mark_eV": -5.2, "upper_mark_eV": -0.7}}, "states_at_the_fermi_level_per_eV_per_atom": 0.35, "mean_states_per_eV_per_atom_in_ranges_from_the_fermi_level": {"−1.5 to 0 eV": 0.6, "−0.3 to 0 eV": 0.42, "0 to 0.3 eV": 0.37, "0 to 1.5 eV": 0.48}, "shares_at_the_fermi_level_percent": {"Y 4d": 36, "Ge 4p": 23, "Rh 4d": 16, "Ir 5d": 15, "Ge 4s": 2, "the rest": 7}, "states_at_the_fermi_level_per_eV_per_atom_of_its_element": {"Y 4d": 0.37, "Rh 4d": 0.33, "Ir 5d": 0.32, "Ge 4s": 0.024, "Ge 4p": 0.24}}, "structure": {"cell": {"a": 4.296, "b": 7.559, "c": 6.904}, "sites": [["Y", "2a", 0, 0.0559, 0], ["Y", "2b", 0.5, 0.4439, 0.0055], ["Rh", "2a", 0, 0.317, 0.3488], ["Ir", "2b", 0.5, 0.1841, 0.6623], ["Ge", "2a", 0, 0.3564, 0.7117], ["Ge", "2b", 0.5, 0.1428, 0.2956]], "relaxed_in": "r²SCAN", "starting_structure": "a guess, made by putting other elements into another crystal's structure, and relaxing or resizing it with learned potentials"}, "ground_state": {"method": "r²SCAN", "program": "our DFT code", "energy_above_hull_meV_per_atom": 0, "magnetic_order": "none"}, "notes_on_the_results": {"notes": ["Within 1.5 eV of the Fermi level the density of states, per eV and atom and averaged over about 0.1 eV, is highest (0.85) at −0.80 eV. Within 1.5 eV of the Fermi level it is lowest (0.35) at the Fermi level."]}, "run_times": {"this_property": ["Our DFT code, r²SCAN single point with density of states (12 atoms, 200 k-points, 1,350-point k-mesh for the density of states): 69 s on 16 vCPUs (AMD EPYC)."]}}